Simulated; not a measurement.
{"series": "Clusters of 5 W atoms", "what_changes": "the substrate", "about": "These values are gathered from the members' own records, and the series may have further members that aren't given here. A pair of members is compared in the methods that have both. The methods disagree on it if two put it in opposite orders, each by more than any stated margin, and it's otherwise too close to tell if one is within that margin. Signs are counted likewise. A percentage is null where the mean size is within the margin. Agreement between methods doesn't show that they're right.", "quantities": [{"quantity": "heaped less flat, for the whole cluster (positive if flat is lower), in eV", "methods_and_checks": ["Slab DFT in our DFT code, on the lowest flat and heaped clusters that a search with learned potentials and DFT found. Each semilocal method relaxed those, and any hybrid's or VASP's values are single points. A positive binding is a gain. One that breaks or much stretches a bond of the slab counts as reacted, and is used only where no other was found, or where most clusters react. A cluster is heaped if an atom sits on top of others, or stands over 1.2 Å above one and clearly further from the slab, so an upright one counts. Any other is called flat, and can be tilted, puckered or even three-dimensional. Either may be a saddle. This method missed our own marks against measurements. In r²SCAN+rVV10, dimers' binding on metals had a median error of 47% (0.09 eV; always guessing the measured median gives 34%), too strong in 6 of 14, with the right sign in 10 of 11 changes over 0.1 eV. Lone atoms' binding, nearly all on metals, had a median error of 26% (0.53 eV; always guessing the measured median gives 15%), too strong in 21 of 26, with the right sign in 48 of 62 changes over 0.1 eV. Whether the flat cluster of six is the lower gave the observed wetting in 50 of 59 pairs, and wrongly said 'wets' in 9 and 'does not wet' in 0, while guessing that metals alone are wetted gets 50. No nitride, silica or passivated face was among these. The search can miss a form's lowest cluster, and the slab, its mesh or a sheet's cell can be too small. A search of twice the effort from another seed, on 25 random pairs whose surface mostly stays intact, ended over 0.1 eV lower for 8 of 129 structures and as much higher for 1 (by at most 1.2 eV, or 11% of that one's binding against free atoms). It found 6 forms that the first hadn't, and missed 3. With a denser mesh (and a metal one layer thicker) or a wider sheet, the binding per atom of 12 clusters of four against free atoms moved by at most 0.09 eV (2%). Heaped less flat moved by at most 0.11 eV (10% of its mean size), but for one case whose new search missed the lowest heap, by 2.0 eV."], "members": [{"member": "Ag(111)", "note": "A reacted structure lies 2.3 eV lower in r²SCAN+rVV10. Its own record lists doubts.", "r²SCAN+rVV10": -1.58, "RPBE": -1.72, "PBEsol": -1.41}, {"member": "Al(111)", "note": "A reacted structure lies 4.6 eV lower in r²SCAN+rVV10. Its own record lists doubts.", "r²SCAN+rVV10": 0.09, "RPBE": -0.03, "PBEsol": 0.08}, {"member": "Cu(100)", "note": "A reacted structure lies 0.6 eV lower in r²SCAN+rVV10. Its own record lists doubts.", "r²SCAN+rVV10": -0.94, "RPBE": -1.17, "PBEsol": -0.92}, {"member": "Cu(111)", "note": "Its own record lists doubts.", "r²SCAN+rVV10": -0.59, "RPBE": -0.85}, {"member": "Ir(111)", "r²SCAN+rVV10": 1.23, "RPBE": 0.88, "PBEsol": 1.22}, {"member": "Mo(110)", "r²SCAN+rVV10": 1.6, "RPBE": 1.32, "PBEsol": 1.57}, {"member": "Pt(111)", "note": "A reacted structure lies 2.6 eV lower in r²SCAN+rVV10. Its own record lists doubts.", "r²SCAN+rVV10": 0.33, "RPBE": 0.01, "PBEsol": 0.33}, {"member": "Rh(111)", "note": "A reacted structure lies 1.1 eV lower in PBEsol. Its own record lists doubts.", "PBEsol": 0.96, "r²SCAN+rVV10": 0.88, "RPBE": 0.59}, {"member": "Ru(0001)", "r²SCAN+rVV10": 0.92, "RPBE": 0.75, "PBEsol": 0.94}, {"member": "Ta(110)", "r²SCAN+rVV10": 1.45, "RPBE": 1.35, "PBEsol": 1.43}, {"member": "Ti(0001)", "note": "Its own record lists doubts.", "PBEsol": 0.81, "r²SCAN+rVV10": 0.8, "RPBE": 0.81}, {"member": "TiN(111), with a full layer of F in the places of the next N", "note": "A reacted structure lies 6.7 eV lower in r²SCAN+rVV10. Its own record lists doubts.", "r²SCAN+rVV10": -3.56, "PBEsol": -3.91}, {"member": "TiN(111), with a full layer of NH in the places of the next N", "note": "A reacted structure lies 7.4 eV lower in r²SCAN+rVV10. Its own record lists doubts.", "r²SCAN+rVV10": -4.6, "RPBE": -4.83, "PBEsol": -5.08}, {"member": "TiN(111), with a full layer of O in the places of the next N", "note": "Its own record lists doubts.", "r²SCAN+rVV10": -1.16, "RPBE": -1.69, "PBEsol": -1.31}, {"member": "TiN(111), with a full layer of O in the places of the next N, and H on one O in three", "note": "Its flat form's atoms differ in height by 1.2 Å, so that form isn't a level layer. A reacted structure lies 2.4 eV lower in r²SCAN+rVV10. Its own record lists doubts.", "r²SCAN+rVV10": -1.46, "RPBE": -1.91, "PBEsol": -1.84}, {"member": "W(110)", "r²SCAN+rVV10": 1.8, "RPBE": 1.52, "PBEsol": 1.7}, {"member": "a free monolayer of MoS₂, with one top S in 16 missing", "note": "Its flat form's atoms differ in height by 1.9 Å, so that form isn't a level layer. A reacted structure lies 1.6 eV lower in r²SCAN+rVV10. Its own record lists doubts.", "r²SCAN+rVV10": -2.51, "PBEsol": -2.49, "rev-vdW-DF2": -2.46}, {"member": "bare AlN(10-10)", "note": "Its own record lists doubts.", "r²SCAN+rVV10": 0.54, "PBEsol": 0.54, "rev-vdW-DF2": 0.58}, {"member": "bare C54-TiSi₂(001)", "note": "A reacted structure lies 3.4 eV lower in r²SCAN+rVV10. Its own record lists doubts.", "r²SCAN+rVV10": -0.35, "RPBE": -0.55, "PBEsol": -0.46}, {"member": "bare CoSi₂(111), ending in a Si–Co–Si trilayer", "note": "Its own record lists doubts.", "r²SCAN+rVV10": -0.59, "RPBE": -0.61}, {"member": "bare GaN(10-10)", "note": "A reacted structure lies 1.4 eV lower in r²SCAN+rVV10. Its own record lists doubts.", "r²SCAN+rVV10": 0.73, "PBEsol": 0.69, "rev-vdW-DF2": 0.7}, {"member": "bare IrO₂(110)", "note": "A reacted structure lies 3.8 eV lower in r²SCAN+rVV10. Its own record lists doubts.", "r²SCAN+rVV10": -0.67, "PBEsol": -0.78}, {"member": "bare MgO(100)", "note": "Its flat form's atoms differ in height by 1.1 Å, so that form isn't a level layer. Its own record lists doubts.", "r²SCAN+rVV10": -2.19, "PBEsol": -2.3, "rev-vdW-DF2": -2.32}, {"member": "bare NiAl(110)", "note": "Its own record lists doubts.", "r²SCAN+rVV10": -0.44, "RPBE": -0.56}, {"member": "bare RuAl(110)", "note": "Its own record lists doubts.", "PBEsol": -0.52, "r²SCAN+rVV10": -0.32, "RPBE": -0.53}, {"member": "bare Si(100), with buckled dimers (p(2×2))", "note": "Its flat form's atoms differ in height by 1.8 Å, so that form isn't a level layer. A reacted structure lies 1.4 eV lower in r²SCAN+rVV10. Its own record lists doubts.", "r²SCAN+rVV10": 0.42}, {"member": "bare TaC(100)", "note": "Its own record lists doubts.", "r²SCAN+rVV10": -0.56, "RPBE": -0.72, "PBEsol": -0.52}, {"member": "bare TiC(100)", "note": "Its own record lists doubts.", "r²SCAN+rVV10": -0.68, "RPBE": -0.83, "PBEsol": -0.74}, {"member": "bare TiN(100)", "note": "Its own record lists doubts.", "r²SCAN+rVV10": -0.76, "RPBE": -0.99, "PBEsol": -0.68}, {"member": "bare TiN(111), ending in Ti", "note": "Its own record lists doubts.", "PBEsol": 1.11, "r²SCAN+rVV10": 1.1, "RPBE": 0.97}, {"member": "bare WC(0001), ending in W", "note": "Its own record lists doubts.", "r²SCAN+rVV10": 1.09, "RPBE": 0.84, "PBEsol": 1.01}, {"member": "bare ZrN(100)", "note": "Its own record lists doubts.", "r²SCAN+rVV10": -1.1, "RPBE": -1.25, "PBEsol": -0.99}, {"member": "bare cubic TaN(100), distorted", "note": "A reacted structure lies 0.8 eV lower in PBEsol. Its own record lists doubts.", "PBEsol": -0.76, "r²SCAN+rVV10": -0.6, "RPBE": -0.91}, {"member": "bare hexagonal La₂O₃(0001)", "note": "Its flat form's atoms differ in height by 0.8 Å, so that form isn't a level layer. Its own record lists doubts.", "r²SCAN+rVV10": -0.57, "PBEsol": -0.47, "rev-vdW-DF2": -0.61}, {"member": "bare monoclinic HfO₂(-111)", "note": "Its own record lists doubts.", "r²SCAN+rVV10": -1.13, "PBEsol": -1.3, "rev-vdW-DF2": -1.29}, {"member": "bare monoclinic WO₃(001)", "note": "Its flat form's atoms differ in height by 1.5 Å, so that form isn't a level layer. Its own record lists doubts.", "r²SCAN+rVV10": -1.75, "PBEsol": -1.82, "rev-vdW-DF2": -1.93}, {"member": "bare monoclinic ZrO₂(-111)", "note": "Its own record lists doubts.", "r²SCAN+rVV10": -1.11, "PBEsol": -1.26, "rev-vdW-DF2": -1.16}, {"member": "bare rutile TiO₂(110)", "note": "Its flat form's atoms differ in height by 1.0 Å, so that form isn't a level layer. Its own record lists doubts.", "r²SCAN+rVV10": -1.83, "PBEsol": -1.94, "rev-vdW-DF2": -1.86}, {"member": "bare tetragonal W₂N(001), of the β-Mo₂N type", "note": "A reacted structure lies 2.9 eV lower in PBEsol. Its own record lists doubts.", "PBEsol": 0.11, "r²SCAN+rVV10": 0.14, "RPBE": -0.23}, {"member": "bare wurtzite ZnO(10-10)", "note": "Its flat form's atoms differ in height by 1.3 Å, so that form isn't a level layer. A reacted structure lies 1.8 eV lower in r²SCAN+rVV10. Its own record lists doubts.", "r²SCAN+rVV10": -0.98, "PBEsol": -1.46}, {"member": "bare α-Al₂O₃(0001)", "note": "Its flat form's atoms differ in height by 1.6 Å, so that form isn't a level layer. Its own record lists doubts.", "r²SCAN+rVV10": -0.79, "PBEsol": -0.81, "rev-vdW-DF2": -0.78}, {"member": "bare β-Mo₂N(001)", "note": "A reacted structure lies 0.6 eV lower in PBEsol. Its own record lists doubts.", "PBEsol": -0.1, "r²SCAN+rVV10": -0.19, "RPBE": -0.41}, {"member": "bare β-Si₃N₄(0001)", "note": "Its flat form's atoms differ in height by 1.1 Å, so that form isn't a level layer. Its own record lists doubts.", "r²SCAN+rVV10": 0.73, "PBEsol": 0.0, "rev-vdW-DF2": 0.27}, {"member": "bare θ-TaN(0001), ending in Ta", "note": "Its own record lists doubts.", "PBEsol": 1.29, "r²SCAN+rVV10": 1.31, "RPBE": 1.08}, {"member": "graphene", "note": "Its flat form's atoms differ in height by 0.8 Å, so that form isn't a level layer. In PBEsol its lone adatom is another, from a wider search.", "r²SCAN+rVV10": -2.93, "PBEsol": -2.61, "rev-vdW-DF2": -2.7}, {"member": "hydroxylated monoclinic HfO₂(-111), with 2.3 terminal OH and 2.3 bridging OH per nm²", "note": "Its flat form's atoms differ in height by 1.0 Å, so that form isn't a level layer. A reacted structure lies 1.6 eV lower in r²SCAN+rVV10. Its own record lists doubts.", "r²SCAN+rVV10": -2.37, "rev-vdW-DF2": -2.48}, {"member": "hydroxylated α-Al₂O₃(0001), with 15.3 bridging OH per nm²", "note": "A reacted structure lies 2.0 eV lower in r²SCAN+rVV10. Its own record lists doubts.", "r²SCAN+rVV10": -4.41, "PBEsol": -4.39, "rev-vdW-DF2": -4.36}, {"member": "monolayer 1T-HfS₂", "note": "Its flat form's atoms differ in height by 1.6 Å, so that form isn't a level layer. A reacted structure lies 2.0 eV lower in r²SCAN+rVV10. Its own record lists doubts.", "r²SCAN+rVV10": -1.86, "PBEsol": -2.35, "rev-vdW-DF2": -2.03}, {"member": "monolayer 1T-PtSe₂", "note": "Its flat form's atoms differ in height by 1.3 Å, so that form isn't a level layer. A reacted structure lies 9.4 eV lower in r²SCAN+rVV10. Its own record lists doubts.", "r²SCAN+rVV10": -1.97}, {"member": "monolayer MoSe₂", "note": "Its own record lists doubts.", "r²SCAN+rVV10": -2.51, "PBEsol": -2.57, "rev-vdW-DF2": -2.36}, {"member": "monolayer MoS₂", "note": "Its flat form's atoms differ in height by 1.1 Å, so that form isn't a level layer. A reacted structure lies 0.6 eV lower in r²SCAN+rVV10. Its own record lists doubts.", "r²SCAN+rVV10": -2.3, "PBEsol": -2.47, "rev-vdW-DF2": -2.41}, {"member": "monolayer MoTe₂", "note": "Its flat form's atoms differ in height by 1.1 Å, so that form isn't a level layer. A reacted structure lies 11.0 eV lower in r²SCAN+rVV10. Its own record lists doubts.", "r²SCAN+rVV10": -2.55, "PBEsol": -2.43, "rev-vdW-DF2": -2.4}, {"member": "monolayer WSe₂", "note": "Its own record lists doubts.", "r²SCAN+rVV10": -2.46, "PBEsol": -2.57, "rev-vdW-DF2": -2.43}, {"member": "monolayer WS₂", "note": "A reacted structure lies 1.6 eV lower in r²SCAN+rVV10. Its own record lists doubts.", "r²SCAN+rVV10": -2.37, "PBEsol": -2.56, "rev-vdW-DF2": -2.31}, {"member": "monolayer h-BN", "r²SCAN+rVV10": -2.13, "PBEsol": -1.86, "rev-vdW-DF2": -2.26}, {"member": "α-cristobalite SiO₂(101) with 4.9 NH₂ per nm²", "note": "A reacted structure lies 1.7 eV lower in r²SCAN+rVV10. Its own record lists doubts.", "r²SCAN+rVV10": -3.79}, {"member": "θ-TaN(0001), with a full layer of NH in the places of the next N", "note": "A reacted structure lies 6.8 eV lower in PBEsol. Its own record lists doubts.", "PBEsol": -5.49, "r²SCAN+rVV10": -4.97}]}, {"quantity": "binding per atom, against lone adatoms, in eV", "methods_and_checks": ["Slab DFT in our DFT code, on the lowest flat and heaped clusters that a search with learned potentials and DFT found. Each semilocal method relaxed those, and any hybrid's or VASP's values are single points. A positive binding is a gain. One that breaks or much stretches a bond of the slab counts as reacted, and is used only where no other was found, or where most clusters react. A cluster is heaped if an atom sits on top of others, or stands over 1.2 Å above one and clearly further from the slab, so an upright one counts. Any other is called flat, and can be tilted, puckered or even three-dimensional. Either may be a saddle. This method missed our own marks against measurements. In r²SCAN+rVV10, dimers' binding on metals had a median error of 47% (0.09 eV; always guessing the measured median gives 34%), too strong in 6 of 14, with the right sign in 10 of 11 changes over 0.1 eV. Lone atoms' binding, nearly all on metals, had a median error of 26% (0.53 eV; always guessing the measured median gives 15%), too strong in 21 of 26, with the right sign in 48 of 62 changes over 0.1 eV. Whether the flat cluster of six is the lower gave the observed wetting in 50 of 59 pairs, and wrongly said 'wets' in 9 and 'does not wet' in 0, while guessing that metals alone are wetted gets 50. No nitride, silica or passivated face was among these. The search can miss a form's lowest cluster, and the slab, its mesh or a sheet's cell can be too small. A search of twice the effort from another seed, on 25 random pairs whose surface mostly stays intact, ended over 0.1 eV lower for 8 of 129 structures and as much higher for 1 (by at most 1.2 eV, or 11% of that one's binding against free atoms). It found 6 forms that the first hadn't, and missed 3. With a denser mesh (and a metal one layer thicker) or a wider sheet, the binding per atom of 12 clusters of four against free atoms moved by at most 0.09 eV (2%). Heaped less flat moved by at most 0.11 eV (10% of its mean size), but for one case whose new search missed the lowest heap, by 2.0 eV."], "members": [{"member": "Ag(111)", "note": "A reacted structure lies 2.3 eV lower in r²SCAN+rVV10. Its own record lists doubts.", "r²SCAN+rVV10": 2.92, "RPBE": 3.05, "PBEsol": 3.45}, {"member": "Al(111)", "note": "A reacted structure lies 4.6 eV lower in r²SCAN+rVV10. Its own record lists doubts.", "r²SCAN+rVV10": 2.12, "RPBE": 1.89, "PBEsol": 2.08}, {"member": "Cu(100)", "note": "A reacted structure lies 0.6 eV lower in r²SCAN+rVV10. Its own record lists doubts.", "r²SCAN+rVV10": 2.41, "RPBE": 2.48, "PBEsol": 2.68}, {"member": "Cu(111)", "note": "Its own record lists doubts.", "r²SCAN+rVV10": 2.56, "RPBE": 2.64, "PBEsol": 2.99}, {"member": "Ir(111)", "r²SCAN+rVV10": 0.34, "RPBE": 0.28, "PBEsol": 0.4}, {"member": "Mo(110)", "r²SCAN+rVV10": 0.58, "RPBE": 0.49, "PBEsol": 0.61}, {"member": "Pt(111)", "note": "A reacted structure lies 2.6 eV lower in r²SCAN+rVV10. Its own record lists doubts.", "r²SCAN+rVV10": 0.43, "RPBE": 0.32, "PBEsol": 0.54}, {"member": "Rh(111)", "note": "A reacted structure lies 1.1 eV lower in PBEsol. Its own record lists doubts.", "PBEsol": 0.43, "r²SCAN+rVV10": 0.43, "RPBE": 0.34}, {"member": "Ru(0001)", "r²SCAN+rVV10": 0.09, "RPBE": 0.07, "PBEsol": 0.16}, {"member": "Ta(110)", "r²SCAN+rVV10": 0.65, "RPBE": 0.55, "PBEsol": 0.71}, {"member": "Ti(0001)", "note": "Its own record lists doubts.", "PBEsol": 0.94, "r²SCAN+rVV10": 1.13, "RPBE": 0.93}, {"member": "TiN(111), with a full layer of F in the places of the next N", "note": "A reacted structure lies 6.7 eV lower in r²SCAN+rVV10. Its own record lists doubts.", "r²SCAN+rVV10": 3.98, "RPBE": 4.08, "PBEsol": 5.0}, {"member": "TiN(111), with a full layer of NH in the places of the next N", "note": "A reacted structure lies 7.4 eV lower in r²SCAN+rVV10. Its own record lists doubts.", "r²SCAN+rVV10": 1.03, "RPBE": 1.04, "PBEsol": 0.78}, {"member": "TiN(111), with a full layer of O in the places of the next N", "note": "Its own record lists doubts.", "r²SCAN+rVV10": 1.26, "RPBE": 1.28, "PBEsol": 0.96}, {"member": "TiN(111), with a full layer of O in the places of the next N, and H on one O in three", "note": "Its flat form's atoms differ in height by 1.2 Å, so that form isn't a level layer. A reacted structure lies 2.4 eV lower in r²SCAN+rVV10. Its own record lists doubts.", "r²SCAN+rVV10": 2.31, "PBEsol": 2.07}, {"member": "W(110)", "r²SCAN+rVV10": 0.43, "RPBE": 0.36, "PBEsol": 0.51}, {"member": "a free monolayer of MoS₂, with one top S in 16 missing", "note": "The lone adatom sits in the cell's one vacancy, so a binding against lone adatoms or smaller clusters sets one cluster on one vacancy against parts that each have their own. It's far weaker than the binding of an atom that arrives over the perfect sheet, and a negative value doesn't mean that the atoms repel. Its flat form's atoms differ in height by 1.9 Å, so that form isn't a level layer. A reacted structure lies 1.6 eV lower in r²SCAN+rVV10. Its own record lists doubts.", "r²SCAN+rVV10": 0.78, "PBEsol": 0.97, "rev-vdW-DF2": 0.97}, {"member": "bare AlN(10-10)", "note": "Its own record lists doubts.", "r²SCAN+rVV10": 2.28, "PBEsol": 2.49, "rev-vdW-DF2": 2.45}, {"member": "bare C54-TiSi₂(001)", "note": "A reacted structure lies 3.4 eV lower in r²SCAN+rVV10. Its own record lists doubts.", "r²SCAN+rVV10": 1.42, "RPBE": 1.33, "PBEsol": 1.42}, {"member": "bare CoSi₂(111), ending in a Si–Co–Si trilayer", "note": "Its own record lists doubts.", "r²SCAN+rVV10": -0.84, "RPBE": -0.57}, {"member": "bare GaN(10-10)", "note": "A reacted structure lies 1.4 eV lower in r²SCAN+rVV10. Its own record lists doubts.", "r²SCAN+rVV10": 1.45, "PBEsol": 1.52, "rev-vdW-DF2": 1.3}, {"member": "bare IrO₂(110)", "note": "A reacted structure lies 3.8 eV lower in r²SCAN+rVV10. Its own record lists doubts.", "r²SCAN+rVV10": 0.37}, {"member": "bare MgO(100)", "note": "Its flat form's atoms differ in height by 1.1 Å, so that form isn't a level layer. Its own record lists doubts.", "r²SCAN+rVV10": 3.34, "PBEsol": 3.97}, {"member": "bare NiAl(110)", "note": "Its own record lists doubts.", "r²SCAN+rVV10": 1.76, "RPBE": 1.82}, {"member": "bare RuAl(110)", "note": "Its own record lists doubts.", "PBEsol": 0.45, "RPBE": 0.53}, {"member": "bare Si(100), with buckled dimers (p(2×2))", "note": "Its flat form's atoms differ in height by 1.8 Å, so that form isn't a level layer. A reacted structure lies 1.4 eV lower in r²SCAN+rVV10. Its own record lists doubts.", "PBEsol": 0.4}, {"member": "bare TaC(100)", "note": "Its own record lists doubts.", "r²SCAN+rVV10": 2.13, "RPBE": 2.05, "PBEsol": 2.2}, {"member": "bare TiC(100)", "note": "Its own record lists doubts.", "r²SCAN+rVV10": 1.19, "RPBE": 1.2, "PBEsol": 1.26}, {"member": "bare TiN(100)", "note": "Its own record lists doubts.", "r²SCAN+rVV10": 2.56, "RPBE": 2.51, "PBEsol": 2.68}, {"member": "bare TiN(111), ending in Ti", "note": "Its own record lists doubts.", "PBEsol": 1.32, "r²SCAN+rVV10": 1.28, "RPBE": 1.2}, {"member": "bare WC(0001), ending in W", "note": "Its own record lists doubts.", "r²SCAN+rVV10": 0.67, "RPBE": 0.6, "PBEsol": 0.73}, {"member": "bare ZrN(100)", "note": "Its own record lists doubts.", "r²SCAN+rVV10": 1.96, "RPBE": 1.96, "PBEsol": 2.1}, {"member": "bare cubic TaN(100), distorted", "note": "A reacted structure lies 0.8 eV lower in PBEsol. Its own record lists doubts.", "PBEsol": 1.99, "r²SCAN+rVV10": 1.93, "RPBE": 1.88}, {"member": "bare hexagonal La₂O₃(0001)", "note": "Its flat form's atoms differ in height by 0.8 Å, so that form isn't a level layer. Its own record lists doubts.", "r²SCAN+rVV10": 2.96, "PBEsol": 2.86, "rev-vdW-DF2": 2.89}, {"member": "bare monoclinic HfO₂(-111)", "note": "Its own record lists doubts.", "r²SCAN+rVV10": 3.02, "PBEsol": 3.36, "rev-vdW-DF2": 3.27}, {"member": "bare monoclinic WO₃(001)", "note": "In r²SCAN+rVV10 the lone adatom has sunk into the surface, while 2 of the 5 atoms of the cluster that the energies use lie over 1.5 Å higher. So its bindings against lone adatoms include the cost of bringing those up, and don't say how atoms bind when they meet on top of the surface. Its flat form's atoms differ in height by 1.5 Å, so that form isn't a level layer. Its own record lists doubts.", "r²SCAN+rVV10": -0.41, "PBEsol": -0.47, "rev-vdW-DF2": -0.17}, {"member": "bare monoclinic ZrO₂(-111)", "note": "Its own record lists doubts.", "r²SCAN+rVV10": 2.89, "PBEsol": 2.84, "rev-vdW-DF2": 2.85}, {"member": "bare rutile TiO₂(110)", "note": "Its flat form's atoms differ in height by 1.0 Å, so that form isn't a level layer. Its own record lists doubts.", "r²SCAN+rVV10": 1.91, "PBEsol": 2.16, "rev-vdW-DF2": 1.95}, {"member": "bare tetragonal W₂N(001), of the β-Mo₂N type", "note": "A reacted structure lies 2.9 eV lower in PBEsol. Its own record lists doubts.", "PBEsol": 0.9, "r²SCAN+rVV10": 0.93, "RPBE": 0.91}, {"member": "bare wurtzite ZnO(10-10)", "note": "Its flat form's atoms differ in height by 1.3 Å, so that form isn't a level layer. A reacted structure lies 1.8 eV lower in r²SCAN+rVV10. Its own record lists doubts.", "r²SCAN+rVV10": 2.69, "PBEsol": 3.5, "rev-vdW-DF2": 3.14}, {"member": "bare α-Al₂O₃(0001)", "note": "Its flat form's atoms differ in height by 1.6 Å, so that form isn't a level layer. Its own record lists doubts.", "r²SCAN+rVV10": 2.95, "PBEsol": 3.5, "rev-vdW-DF2": 3.28}, {"member": "bare α-MoO₃(010)", "note": "Its heaped form reaches 1.8 Å deeper than the flat one, into the surface or a hollow of it, and so isn't a mound on top. A reacted structure lies 1.3 eV lower in r²SCAN+rVV10. Its own record lists doubts.", "r²SCAN+rVV10": -0.37}, {"member": "bare β-Mo₂N(001)", "note": "A reacted structure lies 0.6 eV lower in PBEsol. Its own record lists doubts.", "PBEsol": 0.9, "r²SCAN+rVV10": 1.07, "RPBE": 1.08}, {"member": "bare β-Si₃N₄(0001)", "note": "Its flat form's atoms differ in height by 1.1 Å, so that form isn't a level layer. Its own record lists doubts.", "r²SCAN+rVV10": -0.1, "PBEsol": -0.03, "rev-vdW-DF2": 0.04}, {"member": "bare θ-TaN(0001), ending in Ta", "note": "Its own record lists doubts.", "PBEsol": 0.78, "r²SCAN+rVV10": 0.64, "RPBE": 0.59}, {"member": "fluorinated α-Al₂O₃(0001), with 15.3 bridging F per nm²", "note": "A reacted structure lies 1.2 eV lower in r²SCAN+rVV10. Its own record lists doubts.", "r²SCAN+rVV10": 3.83, "PBEsol": 4.88, "rev-vdW-DF2": 4.56}, {"member": "graphene", "note": "Its flat form's atoms differ in height by 0.8 Å, so that form isn't a level layer. In PBEsol its lone adatom is another, from a wider search.", "r²SCAN+rVV10": 3.75, "PBEsol": 4.28, "rev-vdW-DF2": 4.35}, {"member": "hydroxylated monoclinic HfO₂(-111), with 2.3 terminal OH and 2.3 bridging OH per nm²", "note": "Its flat form's atoms differ in height by 1.0 Å, so that form isn't a level layer. A reacted structure lies 1.6 eV lower in r²SCAN+rVV10. Its own record lists doubts.", "r²SCAN+rVV10": 2.77, "rev-vdW-DF2": 3.05}, {"member": "hydroxylated α-Al₂O₃(0001), with 15.3 bridging OH per nm²", "note": "A reacted structure lies 2.0 eV lower in r²SCAN+rVV10. Its own record lists doubts.", "PBEsol": 4.35, "rev-vdW-DF2": 3.99}, {"member": "monolayer 1T-HfS₂", "note": "Its flat form's atoms differ in height by 1.6 Å, so that form isn't a level layer. A reacted structure lies 2.0 eV lower in r²SCAN+rVV10. Its own record lists doubts.", "r²SCAN+rVV10": 0.76, "PBEsol": 0.59, "rev-vdW-DF2": 0.7}, {"member": "monolayer 1T-PtSe₂", "note": "The lone adatom has reacted with the surface and this cluster hasn't, so its bindings against lone adatoms include the cost of undoing that, and don't say how atoms bind when they meet on the intact surface. Its flat form's atoms differ in height by 1.3 Å, so that form isn't a level layer. A reacted structure lies 9.4 eV lower in r²SCAN+rVV10. Its own record lists doubts.", "r²SCAN+rVV10": -1.6}, {"member": "monolayer MoSe₂", "note": "Its own record lists doubts.", "r²SCAN+rVV10": 3.04}, {"member": "monolayer MoS₂", "note": "Its flat form's atoms differ in height by 1.1 Å, so that form isn't a level layer. A reacted structure lies 0.6 eV lower in r²SCAN+rVV10. Its own record lists doubts.", "r²SCAN+rVV10": 2.9}, {"member": "monolayer MoTe₂", "note": "In r²SCAN+rVV10 the lone adatom has sunk into the surface, while 5 of the 5 atoms of the cluster that the energies use lie over 1.5 Å higher. So its bindings against lone adatoms include the cost of bringing those up, and don't say how atoms bind when they meet on top of the surface. Its flat form's atoms differ in height by 1.1 Å, so that form isn't a level layer. A reacted structure lies 11.0 eV lower in r²SCAN+rVV10. Its own record lists doubts.", "r²SCAN+rVV10": -0.32, "PBEsol": 0.07, "rev-vdW-DF2": -0.02}, {"member": "monolayer WSe₂", "note": "Its own record lists doubts.", "r²SCAN+rVV10": 3.31}, {"member": "monolayer WS₂", "note": "A reacted structure lies 1.6 eV lower in r²SCAN+rVV10. Its own record lists doubts.", "r²SCAN+rVV10": 3.18}, {"member": "monolayer h-BN", "r²SCAN+rVV10": 3.86, "PBEsol": 4.83, "rev-vdW-DF2": 4.57}, {"member": "α-cristobalite SiO₂(101) with 2.4 OSiMe₃ and 2.4 OH per nm²", "note": "A reacted structure lies 4.2 eV lower in r²SCAN+rVV10. Its own record lists doubts.", "r²SCAN+rVV10": 3.82, "PBEsol": 4.9, "rev-vdW-DF2": 4.48}, {"member": "α-cristobalite SiO₂(101) with 4.9 Cl per nm²", "note": "A reacted structure lies 3.3 eV lower in r²SCAN+rVV10. Its own record lists doubts.", "r²SCAN+rVV10": 3.82}, {"member": "α-cristobalite SiO₂(101) with 4.9 F per nm²", "note": "A reacted structure lies 1.9 eV lower in r²SCAN+rVV10. Its own record lists doubts.", "r²SCAN+rVV10": 4.14, "PBEsol": 5.23}, {"member": "α-cristobalite SiO₂(101) with 4.9 NH₂ per nm²", "note": "A reacted structure lies 1.7 eV lower in r²SCAN+rVV10. Its own record lists doubts.", "r²SCAN+rVV10": 3.62, "PBEsol": 4.18, "rev-vdW-DF2": 3.97}, {"member": "α-cristobalite SiO₂(101) with 4.9 Si–CH₃ per nm²", "note": "A reacted structure lies 1.5 eV lower in r²SCAN+rVV10. Its own record lists doubts.", "r²SCAN+rVV10": 3.83, "PBEsol": 4.85, "rev-vdW-DF2": 4.53}, {"member": "α-cristobalite SiO₂(101) with 4.9 Si–H per nm²", "note": "A reacted structure lies 3.4 eV lower in r²SCAN+rVV10. Its own record lists doubts.", "r²SCAN+rVV10": 3.76, "rev-vdW-DF2": 4.47}, {"member": "α-cristobalite SiO₂(101) with 4.9 single silanols per nm²", "note": "A reacted structure lies 3.7 eV lower in r²SCAN+rVV10. In PBEsol and rev-vdW-DF2 a structure is from another search. Its own record lists doubts.", "r²SCAN+rVV10": 4.01, "rev-vdW-DF2": 4.56}, {"member": "β-Si₃N₄(10-10) with 4.5 NH₂ and 4.5 NH per nm²", "note": "A reacted structure lies 1.6 eV lower in r²SCAN+rVV10. Its own record lists doubts.", "r²SCAN+rVV10": 3.8, "PBEsol": 4.67, "rev-vdW-DF2": 4.29}, {"member": "θ-TaN(0001), with a full layer of NH in the places of the next N", "note": "A reacted structure lies 6.8 eV lower in PBEsol. Its own record lists doubts.", "PBEsol": 1.08, "r²SCAN+rVV10": 0.87}]}, {"quantity": "energy per atom over the bulk metal, in eV"}]}